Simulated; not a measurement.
{"material": "amorphous Al₅₀Si₂₉Ta₂₁ oxide", "family": "silicate, aluminate and oxynitride glasses", "design": {"Al": 50, "Mg": 0, "Sr": 0, "La": 0, "Y": 0, "Sc": 0, "Ta": 21, "Ti": 0, "nitrogen": 0}, "nominal_atomic_percent": {"Al": 17.51, "Si": 10.16, "Ta": 7.36, "O": 64.97}, "method": "One small cell of this glass, which a learned potential quenched from the melt. r²SCAN in the DFT code relaxed the atoms without spin, in a cell whose volume the potential had set, and HSE06 was run on the result. A gap lies between a cell's highest filled and lowest empty levels at Γ, so tail and defect states count. The formation energy is from the elements' crystals and O₂ and N₂ molecules, with no correction. The quench is many orders of magnitude faster than any real melt's, and the glass has no hydrogen or pores, so a deposited film may be denser or lighter. This composition may crystallise or unmix when it is really melted.", "check_against_measurements": "None of these values has been checked against measurements.", "atoms_in_the_cell": {"Al": 14, "O": 52, "Si": 8, "Ta": 6}, "shows_crystalline_order": false, "formation_energy_ev_per_atom": -3.011, "r2scan_gap_ev": 3.679, "hse06_gap_ev": 4.854, "relaxation": {"converged": true, "steps": 9, "energy_change_ev": -0.258, "largest_force_left_ev_per_angstrom": 0.036}, "structure_from_the_learned_potential": {"cubic_cell_side_angstrom": 10.347, "positions_angstrom": {"Al": [[1.403, 6.779, 0.05], [6.343, 2.159, 1.665], [7.064, 2.982, 8.168], [1.702, 3.62, 9.682], [3.881, 3.821, 7.136], [1.479, 5.471, 7.269], [2.344, 0.152, 3.326], [2.614, 4.986, 4.353], [7.331, 8.14, 8.976], [3.219, 1.781, 1.27], [4.356, 2.017, 9.18], [5.747, 6.694, 0.74], [1.494, 7.263, 2.823], [8.869, 7.045, 1.884]], "O": [[1.614, 1.01, 1.839], [1.099, 4.942, 3.433], [4.895, 2.137, 0.588], [7.271, 3.543, 1.222], [5.062, 7.45, 5.399], [4.164, 9.878, 4.366], [8.3, 8.642, 2.153], [0.563, 2.393, 10.155], [9.639, 0.268, 0.891], [1.146, 7.064, 6.686], [9.055, 6.795, 5.977], [2.687, 3.566, 0.87], [9.89, 2.488, 2.281], [7.782, 9.298, 10.068], [7.889, 4.316, 9.143], [0.377, 7.652, 4.116], [4.702, 0.488, 8.23], [1.643, 0.11, 7.48], [9.455, 3.517, 4.674], [10.123, 9.304, 6.106], [6.559, 8.948, 7.57], [1.445, 5.383, 9.157], [1.974, 8.309, 9.676], [4.795, 5.255, 0.777], [7.51, 6.215, 0.799], [3.063, 0.792, 10.019], [10.258, 4.46, 7.089], [2.425, 4.542, 6.05], [4.025, 5.615, 7.54], [9.596, 4.75, 0.907], [8.049, 3.55, 6.795], [10.156, 1.708, 6.489], [8.7, 5.794, 3.131], [4.242, 2.742, 5.72], [3.803, 8.498, 7.675], [3.621, 1.402, 2.984], [6.039, 0.562, 5.875], [2.887, 6.725, 4.042], [1.498, 0.503, 4.801], [3.709, 4.425, 3.11], [2.918, 3.064, 8.506], [5.788, 7.293, 9.376], [2.455, 6.181, 1.402], [7.117, 0.637, 1.603], [5.337, 3.21, 8.184], [6.086, 2.261, 3.425], [5.251, 7.605, 2.237], [0.259, 7.212, 1.386], [7.195, 1.241, 8.165], [8.651, 6.983, 8.676], [6.686, 5.993, 7.067], [2.526, 8.8, 2.771]], "Si": [[0.044, 7.731, 5.673], [9.559, 3.179, 6.225], [0.21, 1.547, 1.142], [3.481, 4.87, 1.588], [6.16, 0.208, 7.461], [8.052, 4.656, 0.41], [0.669, 0.323, 6.154], [8.182, 9.896, 1.142]], "Ta": [[9.786, 4.291, 2.947], [4.913, 1.461, 4.574], [8.478, 5.682, 7.381], [2.801, 9.705, 8.724], [4.254, 8.06, 3.768], [5.076, 7.112, 7.322]]}}, "structure_relaxed_by_dft": {"cubic_cell_side_angstrom": 10.347, "positions_angstrom": {"Al": [[1.428, 6.8, 0.067], [6.363, 2.171, 1.664], [7.076, 2.977, 8.176], [1.694, 3.626, 9.679], [3.875, 3.783, 7.114], [1.458, 5.467, 7.258], [2.183, 0.182, 3.252], [2.626, 5.0, 4.332], [7.3, 8.158, 8.963], [3.213, 1.775, 1.295], [4.345, 2.024, 9.197], [5.773, 6.647, 0.712], [1.495, 7.27, 2.858], [8.886, 7.072, 1.928]], "O": [[1.558, 1.027, 1.781], [1.099, 5.019, 3.377], [4.888, 2.136, 0.615], [7.312, 3.539, 1.205], [5.0, 7.356, 5.407], [4.538, 9.804, 4.298], [8.335, 8.67, 2.201], [0.52, 2.416, 10.097], [9.602, 0.282, 0.838], [1.128, 7.053, 6.674], [9.046, 6.788, 5.974], [2.673, 3.564, 0.867], [9.877, 2.51, 2.251], [7.699, 9.262, 10.123], [7.906, 4.336, 9.133], [0.357, 7.712, 4.124], [4.681, 0.469, 8.257], [1.68, 0.094, 7.465], [9.549, 3.525, 4.699], [10.094, 9.296, 6.158], [6.552, 8.98, 7.562], [1.451, 5.398, 9.152], [1.981, 8.35, 9.693], [4.825, 5.202, 0.746], [7.546, 6.218, 0.803], [3.04, 0.813, 10.024], [10.249, 4.455, 7.109], [2.417, 4.547, 6.038], [4.025, 5.591, 7.546], [9.625, 4.755, 0.928], [8.044, 3.503, 6.779], [10.16, 1.687, 6.516], [8.716, 5.8, 3.146], [4.191, 2.71, 5.687], [3.796, 8.445, 7.72], [3.569, 1.327, 3.022], [6.07, 0.731, 5.958], [2.866, 6.741, 4.038], [1.476, 0.454, 4.808], [3.703, 4.416, 3.09], [2.906, 3.065, 8.493], [5.793, 7.247, 9.348], [2.511, 6.203, 1.374], [7.113, 0.642, 1.645], [5.335, 3.182, 8.16], [6.042, 2.322, 3.422], [5.246, 7.569, 2.194], [0.285, 7.238, 1.404], [7.186, 1.24, 8.291], [8.617, 6.985, 8.646], [6.664, 5.942, 7.038], [2.563, 8.83, 2.834]], "Si": [[0.03, 7.738, 5.681], [9.564, 3.166, 6.25], [0.148, 1.579, 1.086], [3.494, 4.869, 1.559], [6.177, 0.243, 7.504], [8.093, 4.662, 0.405], [0.65, 0.302, 6.171], [8.166, 9.899, 1.165]], "Ta": [[9.794, 4.3, 2.964], [4.942, 1.443, 4.559], [8.445, 5.689, 7.362], [2.82, 9.715, 8.734], [4.29, 8.059, 3.723], [5.053, 7.086, 7.294]]}}, "run_times": ["a learned potential's quench at 7 K/ps in LAMMPS, 4 melts to a run, 4 runs (400 to 403 atoms): 3,560 to 3,664 s each on 4 vCPUs (AMD EPYC).", "a learned potential's quench of 6 small cells in LAMMPS (80 atoms): 194 s on 4 vCPUs (AMD EPYC).", "r²SCAN relaxation, 6 runs (80 atoms): 19 to 188 s each on 16 vCPUs (AMD EPYC, Intel Xeon).", "r²SCAN single point, 6 runs (80 atoms): 8 to 23 s each on 16 vCPUs (Intel Xeon).", "HSE06 single point, 6 runs (80 atoms): 17 to 35 s each on 16 vCPUs (AMD EPYC, Intel Xeon)."]}